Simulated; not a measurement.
{"material": "amorphous Si₆₁Y₃₉ oxide", "family": "silicate, aluminate and oxynitride glasses", "design": {"Al": 0, "Mg": 0, "Sr": 0, "La": 0, "Y": 39, "Sc": 0, "Ta": 0, "Ti": 0, "nitrogen": 0}, "nominal_atomic_percent": {"Si": 21.75, "Y": 13.9, "O": 64.35}, "method": "One small cell of this glass, which a learned potential quenched from the melt. r²SCAN in the DFT code relaxed the atoms without spin, in a cell whose volume the potential had set, and HSE06 was run on the result. A gap lies between a cell's highest filled and lowest empty levels at Γ, so tail and defect states count. The formation energy is from the elements' crystals and O₂ and N₂ molecules, with no correction. The quench is many orders of magnitude faster than any real melt's, and the glass has no hydrogen or pores, so a deposited film may be denser or lighter. This composition may crystallise or unmix when it is really melted.", "check_against_measurements": "None of these values has been checked against measurements.", "atoms_in_the_cell": {"O": 49, "Si": 17, "Y": 10}, "shows_crystalline_order": false, "formation_energy_ev_per_atom": -3.235, "r2scan_gap_ev": 4.967, "hse06_gap_ev": 6.031, "relaxation": {"converged": true, "steps": 6, "energy_change_ev": -0.087, "largest_force_left_ev_per_angstrom": 0.033}, "structure_from_the_learned_potential": {"cubic_cell_side_angstrom": 10.176, "positions_angstrom": {"O": [[8.809, 0.293, 8.513], [8.811, 0.748, 5.629], [3.145, 0.915, 7.694], [9.205, 5.387, 9.505], [1.558, 4.756, 9.184], [3.908, 9.28, 5.878], [3.978, 3.53, 3.779], [4.814, 7.545, 4.03], [7.053, 6.229, 0.977], [3.233, 7.175, 8.313], [4.504, 5.209, 9.535], [7.547, 8.301, 9.24], [7.958, 8.23, 5.218], [4.091, 5.623, 2.216], [2.751, 5.718, 4.419], [6.758, 2.301, 6.115], [0.177, 8.276, 3.346], [0.283, 0.696, 0.237], [6.837, 4.16, 9.199], [4.631, 0.386, 1.978], [6.766, 9.907, 7.127], [0.57, 2.001, 7.941], [2.504, 2.065, 0.181], [5.206, 3.424, 1.231], [4.678, 2.707, 8.937], [0.574, 2.764, 1.888], [8.944, 2.692, 9.701], [4.138, 4.275, 6.364], [6.327, 0.111, 4.576], [0.744, 7.364, 9.245], [0.695, 6.218, 1.267], [2.517, 9.148, 9.859], [1.764, 0.306, 5.262], [2.644, 7.801, 2.745], [9.747, 3.833, 3.992], [9.865, 6.559, 5.427], [5.2, 7.708, 10.047], [8.526, 4.231, 1.743], [6.335, 4.696, 3.125], [8.619, 3.937, 7.355], [8.386, 6.292, 3.325], [1.592, 8.941, 7.281], [1.832, 3.509, 5.715], [6.367, 0.451, 9.718], [7.099, 5.856, 5.572], [7.139, 8.704, 1.645], [8.389, 1.779, 2.765], [1.839, 0.38, 2.216], [5.64, 6.619, 7.603]], "Si": [[9.31, 3.067, 2.606], [8.315, 6.672, 4.959], [7.538, 5.389, 2.264], [9.781, 1.431, 9.1], [7.162, 0.788, 5.808], [7.327, 9.847, 8.705], [6.768, 7.754, 0.427], [1.375, 1.549, 1.19], [4.867, 4.25, 2.602], [2.665, 10.057, 6.573], [5.338, 3.851, 9.826], [2.035, 8.173, 8.672], [3.654, 6.701, 3.35], [0.57, 5.801, 9.859], [3.161, 4.196, 5.093], [8.487, 4.064, 8.961], [4.67, 6.683, 8.868]], "Y": [[2.587, 3.146, 8.152], [10.068, 9.045, 5.295], [3.469, 9.794, 3.611], [5.824, 8.083, 5.891], [4.148, 0.629, 9.941], [6.744, 0.434, 2.373], [9.873, 2.755, 5.937], [6.298, 4.305, 6.79], [0.549, 5.985, 3.447], [0.987, 8.608, 1.383]]}}, "structure_relaxed_by_dft": {"cubic_cell_side_angstrom": 10.176, "positions_angstrom": {"O": [[8.811, 0.295, 8.498], [8.797, 0.713, 5.605], [3.157, 0.912, 7.697], [9.203, 5.391, 9.519], [1.552, 4.762, 9.207], [3.874, 9.277, 5.861], [3.989, 3.545, 3.77], [4.831, 7.545, 4.0], [7.063, 6.234, 0.965], [3.246, 7.18, 8.35], [4.512, 5.213, 9.538], [7.564, 8.291, 9.213], [7.934, 8.215, 5.217], [4.087, 5.633, 2.184], [2.749, 5.737, 4.377], [6.8, 2.307, 6.085], [0.235, 8.24, 3.417], [0.276, 0.71, 0.24], [6.842, 4.148, 9.203], [4.65, 0.385, 1.978], [6.748, 9.907, 7.124], [0.569, 1.995, 7.932], [2.515, 2.073, 0.189], [5.189, 3.421, 1.218], [4.698, 2.718, 8.909], [0.596, 2.794, 1.881], [8.945, 2.688, 9.686], [4.139, 4.311, 6.35], [6.282, 0.122, 4.578], [0.749, 7.38, 9.284], [0.672, 6.218, 1.296], [2.511, 9.161, 9.89], [1.713, 0.323, 5.304], [2.689, 7.843, 2.679], [9.717, 3.802, 3.997], [9.809, 6.514, 5.45], [5.225, 7.72, 10.07], [8.545, 4.24, 1.752], [6.331, 4.7, 3.095], [8.616, 3.958, 7.356], [8.374, 6.299, 3.332], [1.599, 8.933, 7.307], [1.838, 3.516, 5.685], [6.374, 0.417, 9.732], [7.033, 5.848, 5.547], [7.246, 8.699, 1.615], [8.421, 1.753, 2.693], [1.81, 0.388, 2.23], [5.653, 6.631, 7.623]], "Si": [[9.317, 3.056, 2.595], [8.269, 6.655, 4.968], [7.547, 5.396, 2.258], [9.781, 1.429, 9.097], [7.148, 0.776, 5.797], [7.329, 9.84, 8.696], [6.8, 7.765, 0.414], [1.374, 1.556, 1.19], [4.861, 4.266, 2.578], [2.648, 10.064, 6.577], [5.338, 3.854, 9.822], [2.042, 8.182, 8.703], [3.664, 6.727, 3.303], [0.565, 5.806, 9.883], [3.161, 4.223, 5.084], [8.492, 4.064, 8.963], [4.689, 6.696, 8.895]], "Y": [[2.582, 3.139, 8.153], [10.06, 9.011, 5.36], [3.468, 9.815, 3.605], [5.798, 8.067, 5.896], [4.151, 0.612, 9.949], [6.766, 0.403, 2.387], [9.851, 2.723, 5.94], [6.303, 4.28, 6.797], [0.529, 5.975, 3.498], [0.952, 8.607, 1.406]]}}, "run_times": ["a learned potential's quench at 7 K/ps in LAMMPS, 4 melts to a run, 4 runs (401 atoms): 2,940 to 3,032 s each on 4 vCPUs (Intel Xeon).", "a learned potential's quench of 6 small cells in LAMMPS (84 atoms): 239 s on 4 vCPUs (AMD EPYC).", "r²SCAN relaxation, 6 runs (76 to 84 atoms): 19 to 75 s each on 16 vCPUs (AMD EPYC, Intel Xeon).", "r²SCAN single point, 6 runs (76 to 84 atoms): 7 to 18 s each on 16 vCPUs (AMD EPYC, Intel Xeon).", "HSE06 single point, 6 runs (76 to 84 atoms): 10 to 42 s each on 16 vCPUs (AMD EPYC, Intel Xeon)."]}